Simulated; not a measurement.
{"property": "nucleation of a metal on a surface: a small cluster, flat against heaped", "metal": "Ag", "atoms": 3, "substrate": "bare rutile TiO₂(110)", "series": ["Ag clusters on bare rutile TiO₂(110), by the number of atoms", "Clusters of 3 atoms on bare rutile TiO₂(110), by the metal", "Clusters of 3 Ag atoms, by the substrate"], "slab": "The slab was cut from the bulk crystal, with 3 trilayers, of which the lowest is held. Its back has split water, which stands in for the crystal below. Its cell has 126 atoms. Binding on this face swings with the number of layers. The slab's highest filled level lies in its lower half, about 0.3 eV inside the upper half's gap.", "method": "Plane-wave PAW DFT, with a dipole correction, a 2×2 k-mesh and 0.03 eV of Gaussian smearing, from which the energies are extrapolated to none. r²SCAN+rVV10 (cutoff 570 eV) chose the structures. PBEsol (510 eV) and rev-vdW-DF2 (510 eV) relaxed those again wherever they give a value, with no wider search. All are on r²SCAN+rVV10's lattice. In the DFT code each final energy had a search for lower electronic states with collinear spins, which doesn't try every magnetic order. There is no spin–orbit, zero-point or thermal term, and no vibrations were calculated. The free atom is in each method's lowest state, which needn't be the real atom's.", "search": "The learned potentials PET-MAD-S v1.6.0 and PET-OMat-S v1.0.0 (with D3) and a third one relaxed 370 random, grown and altered starts, and any that split or came within 4.3 Å of its periodic image was dropped. r²SCAN+rVV10 at 450 eV on a 1×1 k-mesh shifted off Γ began to relax 15 of their low structures, and went on with 7, of which 3 had the full settings. A potential also chose some of the relaxations' steps, but every structure here ends on DFT's own forces (at most 0.06 eV/Å, or 0.08 in the other relaxed methods).", "definitions": "A cluster is heaped if an atom sits on top of others, or stands over 1.2 Å above one and clearly further from the slab, so an upright one counts. Any other is called flat, and can be tilted, puckered or even three-dimensional. Either may be a saddle. One under which a bond of the slab has parted counts apart, as reacted. Reactions, alloying and defects weren't searched for. But for their difference, the energies are of the lower of flat and heaped, and a positive binding is a gain.", "known_errors": "This method missed our own marks against measurements. In r²SCAN+rVV10, dimers' binding on metals had a median error of 47% (0.09 eV; always guessing the measured median gives 34%), too strong in 6 of 14, with the right sign in 10 of 11 changes over 0.1 eV. Lone atoms' binding, nearly all on metals, had a median error of 26% (0.53 eV; always guessing the measured median gives 15%), too strong in 21 of 26, with the right sign in 48 of 62 changes over 0.1 eV. Whether the flat cluster of six is the lower gave the observed wetting in 50 of 59 pairs, and wrongly said 'wets' in 9 and 'does not wet' in 0, while guessing that metals alone are wetted gets 50. No nitride, silica or passivated face was among these. A search of twice the effort from another seed, on 25 random pairs of this sort, ended over 0.1 eV lower for 8 of 129 structures and as much higher for 1 (by at most 1.2 eV, or 11% of that one's binding against free atoms). It found 6 forms that the first hadn't, and missed 3. With a denser mesh (and a metal one layer thicker) or a wider sheet, the binding per atom of 12 clusters of four against free atoms moved by at most 0.09 eV (2%). Heaped less flat moved by at most 0.11 eV (10% of its mean size), but for one case whose new search missed the lowest heap, by 2.0 eV.", "doubts": ["Some of these results are doubtful; see the notes after them."], "energies_eV": {"heaped less flat, for the whole cluster (positive if flat is lower)": {"r²SCAN+rVV10": -0.05, "PBEsol": -0.23, "rev-vdW-DF2": -0.18}, "binding per atom, against lone adatoms": {"r²SCAN+rVV10": 0.9, "PBEsol": 0.95, "rev-vdW-DF2": 0.91}, "binding of the last atom, against a lone adatom": {"r²SCAN+rVV10": 1.21, "PBEsol": 1.36, "rev-vdW-DF2": 1.26}, "energy per atom over the bulk metal": {"r²SCAN+rVV10": 1.19, "PBEsol": 1.2, "rev-vdW-DF2": 1.04}, "binding per atom, against free atoms": {"r²SCAN+rVV10": 1.98, "PBEsol": 1.89, "rev-vdW-DF2": 1.73}}, "agreement_on_the_sign": {"heaped less flat, for the whole cluster (positive if flat is lower)": "too close to tell, as a value is within 0.05 eV of zero", "binding per atom, against lone adatoms": "all 3 methods agree"}, "structures_in_r²SCAN+rVV10": {"surface_cell_ang": [[10.97, 0.0], [3.31, 10.46]], "flat": {"shape": "planar", "raised_atoms": 0, "distances_between_neighbours_ang": [2.65, 2.67, 2.76], "each_atom's_nearest_in_the_slab_ang": ["O 2.51, O 2.60", "O 2.35, O 2.66", "O 2.37, O 2.73"], "heights_over_the_clean_slab's_highest_atom_but_H_ang": [1.31, 1.32, 1.34], "largest_move_of_a_slab_atom_but_H_ang": 0.15, "bader_charge_e": 0.82, "atoms'_Hirshfeld_moments_muB": [0.0, 0.0, 0.0], "moment_of_the_cell_muB": 0.5, "work_function_eV": 4.22, "binding_within_the_cluster_lifted_off_and_frozen_eV": 2.86, "binding_of_that_frozen_cluster_to_the_slab_eV": 3.03, "distance_to_its_periodic_image_ang": 8.5, "atoms_from_its_middle_ang": ["Ag -1.00 1.23 -0.01", "Ag -0.56 -1.41 -0.01", "Ag 1.56 0.18 0.02"], "nearest_slab_atoms_ang": ["O 0.87 -2.73 -1.32", "O 3.18 -0.95 -1.29", "O -2.83 2.37 -1.29", "O -0.54 1.72 -2.53", "O -1.50 -2.03 -2.42", "O 0.92 -0.28 -2.59", "Ti -1.00 -0.16 -2.77", "Ti 1.36 1.61 -2.80", "O -0.53 4.16 -1.32", "O 3.28 1.48 -2.42", "Ti 2.10 -1.94 -2.47", "Ti -1.75 3.37 -2.44", "Ti -0.30 -3.69 -2.44", "O -2.94 -0.05 -2.45"]}, "heaped": {"shape": "planar", "raised_atoms": 1, "distances_between_neighbours_ang": [2.6, 2.6, 2.75], "each_atom's_nearest_in_the_slab_ang": ["O 2.21", "O 4.72", "O 2.21"], "heights_over_the_clean_slab's_highest_atom_but_H_ang": [1.3, 3.51, 1.3], "largest_move_of_a_slab_atom_but_H_ang": 0.06, "bader_charge_e": 0.75, "atoms'_Hirshfeld_moments_muB": [0.0, 0.0, 0.0], "moment_of_the_cell_muB": 0.1, "work_function_eV": 3.71, "binding_within_the_cluster_lifted_off_and_frozen_eV": 2.88, "binding_of_that_frozen_cluster_to_the_slab_eV": 3.06, "distance_to_its_periodic_image_ang": 9.6, "atoms_from_its_middle_ang": ["Ag -0.81 1.11 -0.73", "Ag 0.00 0.00 1.47", "Ag 0.81 -1.11 -0.74"], "nearest_slab_atoms_ang": ["O 1.88 -2.57 -2.01", "O -1.88 2.57 -2.01", "O -1.91 0.11 -3.15", "O -0.47 -1.86 -3.16", "O 0.47 1.86 -3.15", "O 1.92 -0.11 -3.16", "Ti 0.00 0.00 -3.49"]}}, "lone_adatom": {"binding_against_the_free_atom_eV": {"r²SCAN+rVV10": 1.08, "PBEsol": 0.94, "rev-vdW-DF2": 0.82}, "in_r²SCAN+rVV10": {"each_atom's_nearest_in_the_slab_ang": ["O 2.27, O 2.27, O 2.56"], "heights_over_the_clean_slab's_highest_atom_but_H_ang": [1.36], "largest_move_of_a_slab_atom_but_H_ang": 0.22, "bader_charge_e": 0.73, "atoms'_Hirshfeld_moments_muB": [0.0], "moment_of_the_cell_muB": 0.1, "work_function_eV": 3.93}}, "free_atom's_unpaired_electrons": {"r²SCAN+rVV10": 1.0, "PBEsol": 1.0, "rev-vdW-DF2": 1.0, "HSE06+D3(BJ)": 1.0}, "bulk_metal_cohesive_energy_eV": {"r²SCAN+rVV10": 3.17, "PBEsol": 3.09, "rev-vdW-DF2": 2.77}, "clean_slab_in_r²SCAN+rVV10": {"band_edges_from_the_vacuum_on_a_2x2_mesh_through_Gamma_eV": [-7.53, -5.3]}, "other_runs": "Those of the lone adatom, the clean slab and the other references are in this pair's record of two atoms, and each smaller cluster's in its own.", "notes_on_the_results": {"doubts": ["The program questioned the state or energy of the lone adatom in HSE06+D3(BJ) (excitonic_instability)."]}, "run_times": ["relaxations with a learned potential, and not DFT, 4 runs (129 atoms): 2 to 21 s each on one shared H100.", "search for a cluster's structures on the learned potential PET-MAD-S v1.6.0 (129 atoms): 950 s on 8 vCPUs (Intel Xeon).", "search for a cluster's structures on the learned potential PET-OMat-S v1.0.0 (129 atoms): 667 s on 8 vCPUs (AMD EPYC).", "r²SCAN+rVV10 points of a first look at a cluster, in the DFT code, 5 runs (129 atoms): 137 to 652 s each on 8 vCPUs (AMD EPYC, AMD EPYC 9755, Intel Xeon).", "r²SCAN+rVV10 points of a first look at a cluster (first steps chosen on PET-MAD-S v1.6.0, corrected to them), in the DFT code, 4 runs (129 atoms): 202 to 384 s each on 8 vCPUs (AMD EPYC, AMD EPYC 9755, Intel Xeon).", "r²SCAN+rVV10 points of a first look at a cluster (first steps chosen on PET-OMat-S v1.0.0, corrected to them), in the DFT code, 6 runs (129 atoms): 212 to 710 s each on 8 vCPUs (AMD EPYC, Intel Xeon).", "r²SCAN+rVV10 points that relax a cluster (first steps chosen on PET-OMat-S v1.0.0, corrected to them), in the DFT code, 4 runs (129 atoms): 207 to 858 s each on 8 vCPUs (AMD EPYC, Intel Xeon).", "r²SCAN+rVV10 points that relax a cluster (first steps chosen on PET-MAD-S v1.6.0, corrected to them), in the DFT code, 2 runs (129 atoms): 172 to 511 s each on 8 vCPUs (AMD EPYC, Intel Xeon).", "r²SCAN+rVV10 points that relax a cluster, in the DFT code (129 atoms): 1,515 s on 8 vCPUs (Intel Xeon).", "r²SCAN+rVV10 points that relax a cluster, with the search for lower states (first steps chosen on PET-MAD-S v1.6.0, corrected to them), in the DFT code (129 atoms): 602 s on 16 vCPUs (AMD EPYC).", "r²SCAN+rVV10 points that relax a cluster, with the search for lower states (first steps chosen on PET-OMat-S v1.0.0, corrected to them), in the DFT code, 2 runs (129 atoms): 1,060 to 2,106 s each on 16 vCPUs (AMD EPYC, Intel Xeon).", "PBEsol points that relax a cluster, with the search for lower states (first steps chosen on PET-MAD-S v1.6.0, corrected to them), in the DFT code (129 atoms): 604 s on 16 vCPUs (AMD EPYC).", "rev-vdW-DF2 points that relax a cluster, with the search for lower states (first steps chosen on PET-MAD-S v1.6.0, corrected to them), in the DFT code (129 atoms): 1,779 s on 16 vCPUs (Intel Xeon).", "r²SCAN+rVV10 single points of a cluster lifted off its slab, with the search for lower states, in the DFT code, 2 runs (3 atoms): 145 to 292 s each on 8 vCPUs (Intel Xeon).", "PBEsol points that relax a cluster, with the search for lower states (first steps chosen on PET-OMat-S v1.0.0, corrected to them), in the DFT code (129 atoms): 435 s on 16 vCPUs (Intel Xeon).", "rev-vdW-DF2 points that relax a cluster, with the search for lower states (first steps chosen on PET-OMat-S v1.0.0, corrected to them), in the DFT code (129 atoms): 570 s on 16 vCPUs (Intel Xeon)."]}